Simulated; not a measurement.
{"property": "nucleation of a metal on a surface: a small cluster, flat against heaped", "metal": "Ir", "atoms": 3, "substrate": "Ti(0001)", "series": ["Ir clusters on Ti(0001), by the number of atoms", "Clusters of 3 atoms on Ti(0001), by the metal", "Clusters of 3 Ir atoms, by the substrate"], "slab": "The slab was cut from the bulk crystal, and its lowest 32 atoms are held. Its cell has 64 atoms.", "method": "Plane-wave PAW DFT, with a dipole correction, a 3×3 k-mesh and 0.15 eV of Gaussian smearing, from which the energies are extrapolated to none. PBEsol (cutoff 420 eV) chose the structures. r²SCAN+rVV10 (570 eV) and RPBE (420 eV) relaxed those again wherever they give a value, with no wider search. Each of these has its own lattice constant, with r²SCAN+rVV10's c/a. In the DFT code each final energy had a search for lower electronic states with collinear spins, which doesn't try every magnetic order. There is no spin–orbit, zero-point or thermal term, and no vibrations were calculated. The free atom is in each method's lowest state, which needn't be the real atom's.", "search": "The learned potentials PET-MAD-S v1.6.0 and PET-OMat-S v1.0.0 (with D3) relaxed 200 random, grown and altered starts, and any that split or came within 4.3 Å of its periodic image was dropped. PBEsol at 420 eV on a 2×2 k-mesh shifted off Γ began to relax 7 of their low structures, and went on with 2, of which 1 had the full settings. A potential also chose some of the relaxations' steps, but every structure here ends on DFT's own forces (at most 0.06 eV/Å, or 0.08 in the other relaxed methods).", "definitions": "A cluster is heaped if an atom sits on top of others, or stands over 1.2 Å above one and clearly further from the slab, so an upright one counts. Any other is called flat, and can be tilted, puckered or even three-dimensional. Either may be a saddle. One under which a bond of the slab has parted counts apart, as reacted. Reactions, alloying and defects weren't searched for. But for their difference, the energies are of the lower of flat and heaped, and a positive binding is a gain.", "known_errors": "This method missed our own marks against measurements. In r²SCAN+rVV10, dimers' binding on metals had a median error of 47% (0.09 eV; always guessing the measured median gives 34%), too strong in 6 of 14, with the right sign in 10 of 11 changes over 0.1 eV. Lone atoms' binding, nearly all on metals, had a median error of 26% (0.53 eV; always guessing the measured median gives 15%), too strong in 21 of 26, with the right sign in 48 of 62 changes over 0.1 eV. Whether the flat cluster of six is the lower gave the observed wetting in 50 of 59 pairs, and wrongly said 'wets' in 9 and 'does not wet' in 0, while guessing that metals alone are wetted gets 50. No nitride, silica or passivated face was among these. A search of twice the effort from another seed, on 25 random pairs of this sort, ended over 0.1 eV lower for 8 of 129 structures and as much higher for 1 (by at most 1.2 eV, or 11% of that one's binding against free atoms). It found 6 forms that the first hadn't, and missed 3. With a denser mesh (and a metal one layer thicker) or a wider sheet, the binding per atom of 12 clusters of four against free atoms moved by at most 0.09 eV (2%). Heaped less flat moved by at most 0.11 eV (10% of its mean size), but for one case whose new search missed the lowest heap, by 2.0 eV.", "doubts": ["Some of these results are doubtful; see the notes after them."], "energies_eV": {"binding per atom, against lone adatoms": {"PBEsol": -0.08, "r²SCAN+rVV10": 0.13, "RPBE": -0.13}, "binding of the last atom, against a lone adatom": {"PBEsol": -0.01, "r²SCAN+rVV10": 0.26}, "energy per atom over the bulk metal": {"PBEsol": -0.78, "r²SCAN+rVV10": -0.59, "RPBE": -1.01}, "binding per atom, against free atoms": {"PBEsol": 9.16, "r²SCAN+rVV10": 8.17, "RPBE": 7.54}}, "agreement_on_the_sign": {"binding per atom, against lone adatoms": "the methods disagree"}, "forms_not_found": {"heaped": "The potentials' search gave no heaped structure, so DFT tried none."}, "structures_in_PBEsol": {"surface_cell_ang": [[11.6, 0.0], [5.8, 10.05]], "flat": {"shape": "a line", "raised_atoms": 0, "distances_between_neighbours_ang": [2.71, 2.72], "each_atom's_nearest_in_the_slab_ang": ["Ti 2.31, Ti 2.44, Ti 2.46", "Ti 2.35, Ti 2.38, Ti 2.61", "Ti 2.35, Ti 2.44, Ti 2.56"], "heights_over_the_clean_slab's_highest_atom_but_H_ang": [1.61, 1.63, 1.66], "largest_move_of_a_slab_atom_but_H_ang": 0.33, "atoms'_Hirshfeld_moments_muB": [0.0, 0.0, 0.0], "moment_of_the_cell_muB": 11.4, "work_function_eV": 4.47, "binding_within_the_cluster_lifted_off_and_frozen_eV": 6.71, "binding_of_that_frozen_cluster_to_the_slab_eV": 20.77, "distance_to_its_periodic_image_ang": 7.2, "atoms_from_its_middle_ang": ["Ir -2.16 -1.60 -0.02", "Ir 2.31 1.37 0.00", "Ir -0.15 0.23 0.02"], "nearest_slab_atoms_ang": ["Ti -3.56 -1.02 -1.77", "Ti 3.78 1.50 -1.83", "Ti -0.59 -1.14 -1.84", "Ti 0.77 1.56 -1.81", "Ti -2.09 -3.54 -1.52", "Ti -2.01 1.29 -1.36", "Ti 2.21 -0.85 -1.38", "Ti 2.31 3.80 -1.41"]}}, "lone_adatom": {"binding_against_the_free_atom_eV": {"PBEsol": 9.24, "r²SCAN+rVV10": 8.04, "RPBE": 7.67}, "in_PBEsol": {"each_atom's_nearest_in_the_slab_ang": ["Ti 2.36, Ti 2.36, Ti 2.39"], "heights_over_the_clean_slab's_highest_atom_but_H_ang": [1.62], "largest_move_of_a_slab_atom_but_H_ang": 0.16, "atoms'_Hirshfeld_moments_muB": [0.0], "moment_of_the_cell_muB": 13.6, "work_function_eV": 4.43}}, "free_atom's_unpaired_electrons": {"PBEsol": 3.0, "r²SCAN+rVV10": 3.0, "RPBE": 3.0}, "bulk_metal_cohesive_energy_eV": {"PBEsol": 8.38, "r²SCAN+rVV10": 7.58, "RPBE": 6.53}, "clean_slab_in_PBEsol": {"work_function_eV": 4.47}, "other_runs": "Those of the lone adatom, the clean slab and the other references are in this pair's record of two atoms, and each smaller cluster's in its own.", "notes_on_the_results": {"doubts": ["Under the lone adatom, the slab's own moment changed by -4 μB in PBEsol.", "Under the flat cluster of 2, the slab's own moment changed by -5 μB in PBEsol.", "Under the flat cluster, the slab's own moment changed by -6 μB in PBEsol.", "The program questioned the state or energy of the lone adatom in PBEsol (unconfirmed_state), the flat cluster of 2 in PBEsol (unconfirmed_state), the flat cluster in PBEsol (unconfirmed_state) and the clean slab in PBEsol (unconfirmed_state).", "The clean slab is magnetic in PBEsol, r²SCAN+rVV10 and RPBE, which may be an artefact, and the energies there include whatever of that magnetism the metal quenches."]}, "run_times": ["search for a cluster's structures on the learned potential PET-MAD-S v1.6.0 (67 atoms): 568 s on 8 vCPUs (AMD EPYC).", "search for a cluster's structures on the learned potential PET-OMat-S v1.0.0 (67 atoms): 258 s on 8 vCPUs (AMD EPYC).", "PBEsol points of a first look at a cluster (first steps chosen on PET-MAD-S v1.6.0, corrected to them), in the DFT code, 4 runs (67 atoms): 442 to 546 s each on 8 vCPUs (AMD EPYC, Intel Xeon).", "PBEsol points of a first look at a cluster (first steps chosen on PET-OMat-S v1.0.0, corrected to them), in the DFT code, 3 runs (67 atoms): 469 to 624 s each on 8 vCPUs (AMD EPYC, Intel Xeon).", "PBEsol points that relax a cluster (first steps chosen on PET-MAD-S v1.6.0, corrected to them), in the DFT code (67 atoms): 322 s on 8 vCPUs (Intel Xeon).", "PBEsol points that relax a cluster, with the search for lower states (first steps chosen on PET-OMat-S v1.0.0, corrected to them), in the DFT code (67 atoms): 1,125 s on 16 vCPUs (AMD EPYC).", "r²SCAN+rVV10 points that relax a cluster, with the search for lower states (first steps chosen on PET-OMat-S v1.0.0, corrected to them), in the DFT code (67 atoms): 1,188 s on 16 vCPUs (Intel Xeon).", "RPBE points that relax a cluster, with the search for lower states (first steps chosen on PET-OMat-S v1.0.0, corrected to them), in the DFT code (67 atoms): 354 s on 16 vCPUs (AMD EPYC).", "PBEsol single points of a cluster lifted off its slab, with the search for lower states, in the DFT code (3 atoms): 51 s on 8 vCPUs (AMD EPYC)."]}